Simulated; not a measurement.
{"title": "Electromigration barriers: the W antisite with a vacancy in Al5W", "crystal": {"formula": "Al5W", "structure": "space group P6_322", "space group": "P6_322 (182)", "r²SCAN conventional cell's edges in Å, and its angles": [4.869, 4.869, 8.834, 90.0, 90.0, 120.0]}, "method": "Plane-wave PAW DFT in our DFT code, in a periodic cell of 216 sites, at the perfect crystal's lattice at 0 K, with no spin–orbit coupling or zero-point energy. The learned potential PET-MAD proposed the starting structures, and gives none of the values. Structures and vibrations are r²SCAN's, without spin, with 0.25 eV of Gaussian smearing and k-points about 0.25 Å⁻¹ apart. Energies are single points on an interpolated mesh that is three times as fine, extrapolated from 0.15 eV of smearing to none, each with a search for lower electronic and magnetic states at 0.36 Å⁻¹. PBEsol and RPBE take those structures, scaled to their own volumes of the crystal. The smooth cutoff's middle is 360 eV in r²SCAN and 360 eV in the others. Each energy is corrected to zero pressure, by r²SCAN's stress and bulk modulus. The vibrations of form 2 and form 3 were run separately, in 66 minutes on an H100, and aren't among its listed runs.", "lab_check": "This method missed its lab check. The main method differed from the measured values of 12 energies of vacancies' formation and migration by 12% on average; 5 elements' activation energies of self-diffusion by 3% on average; 5 elements' diffusion coefficients at high temperatures by a factor of 6.9 on average (all too low); 7 tracers' activation energies in compounds by 27% on average (5 too high); and 4 tracers' diffusion coefficients in compounds by a factor of 110 on average (all too low). Those are in Al, Co, Cu, Mo, MoSi2, Ni2Si, Ni3Al, NiAl, TiAl and W, and we found no firm value for Ru, Rh or Ir. Only the compounds' tracers were outside our limits. Compounds were taken as exactly stoichiometric, though a slight excess of one element can move their energies by more than these misses.", "our_tests": "In r²SCAN, in five or six crystals of high symmetry, cells of over twice the size moved 24 single defects' formation energies by 2% on average (0.13 eV at most), and 10 vacancies' barriers by 2% (0.08 eV). One of those cells' 9 searches for an interstitial missed its lowest form, by 0.2 eV. Denser k-points moved such energies by under 1% on average, and prefactors by up to threefold. A second search, on another potential, repeated 20 of 20 defects' barriers, and VASP's single points differed on 13 by under 1% on average (0.04 eV at most). A search can still miss a lower form or route. ", "about": "As this defect travels it carries 2 Al atoms the other way and 1 W atom with it. A migration barrier is the highest saddle of the lowest route found on which the defect advances without end, over the lowest form that has the same atoms, which needn't lie on that route. How much it carries depends on its number too, so the activation energy adds its formation energy, with atoms taken from or given to the bulk. That is an effective energy at 300 °C, with the chemical potentials that the bulk's single defects set at the exact composition. Rates are from classical harmonic transition-state theory, with the forms in equilibrium with each other, and are poor for barriers under about 0.15 eV. All methods use r²SCAN's vibrations of all the free atoms, in which any mode under 1.0 THz counts as that, but for a saddle's unstable one. Diffusion is that of a walk on the listed hops. A hop with no prefactor of its own takes that of r²SCAN's limiting one, and a form with no vibrations of its own takes the entropy of r²SCAN's lowest. The walk's count of parallel paths can be threefold off. The temperatures stand for a working chip, an accelerated test and the hottest step in making its wiring, at zero pressure. The current's force isn't calculated here. Lengths are in Å, volumes in Å³, charges in e and moments in μB. Directions have three indices. Bader charges are rough, and are left out where the program found their basins unstable.", "search": {"about": "The potential tried hops of near atoms of either element into an empty site, and of two in a chain where one alone fell back. The defect had to stay within about 5 Å across, with at most three further misplaced atoms or empty sites. It sought no saddle over 7 eV. r²SCAN screened the likely hops by single points, and refined the lowest routes by climbing-image elastic bands.", "on the potential": {"forms": 177, "elastic bands": 407}, "in r²SCAN": {"single points": 54, "relaxations": 10, "elastic bands": 9}}, "effective formation energy of its lowest form, eV": {"r²SCAN": 3.01, "PBEsol": 2.73, "RPBE": 2.71, "spread": "0.31 eV, or 11% of their mean size"}, "binding energy of form 1 against its parts far apart (Al vacancy and W on Al's site), in eV, positive if bound": {"r²SCAN": 0.24, "PBEsol": 0.23, "RPBE": 0.23}, "supercell": [[7.3038, -12.6506, 0.0], [-7.3038, -12.6506, 0.0], [0.0, 0.0, -17.6674]], "perfect crystal, in r²SCAN": {"Al": {}, "W": {}}, "forms, with energies over each method's lowest": [{"form": 1, "energy, eV": {"r²SCAN": 0.0, "PBEsol": 0.0, "RPBE": 0.0}, "in r²SCAN": {"parts": [{"part": "Al vacancy", "site's multiplicity and symmetry": "6, .2.", "neighbours": {"Al": "2 at 2.62, 2 at 2.65, 1 at 2.66, 2 at 2.68, 1 at 2.72, 2 at 2.83", "W": "2 at 2.83"}, "neighbours in the perfect cell": {"Al": "2 at 2.74, 2 at 2.75, 4 at 2.79, 2 at 2.84", "W": "2 at 2.74"}}, {"part": "W on Al's site", "site's multiplicity and symmetry": "2, 3.2", "neighbours": {"Al": "2 at 2.75, 4 at 2.77, 1 at 2.78, 1 at 2.83, 1 at 2.85", "W": "1 at 2.76, 1 at 2.79, 1 at 2.85"}}], "the parts' distances from each other, from an antisite's lattice site": [3.91], "structure": {"elements, in order": "Al178W37", "positions": [[0.0008, -16.8483, -6.6708], [0.0771, -14.0511, -2.258], [2.361, -15.3945, -6.5593], [0.8127, -15.4375, -8.8534], [-0.725, -15.3789, -4.4431], [1.6537, -16.7951, -4.4063], [3.2106, -16.8402, -8.7999], [-1.6326, -14.0666, -8.8503], [-0.0054, -16.8688, -11.0397], [0.0017, -16.8708, -15.4037], [-0.0037, -14.0487, -11.0506], [2.4362, -15.4628, -15.4487], [0.8193, -15.4381, 0.0263], [-0.824, -15.4354, -13.2443], [1.6508, -16.8698, -13.239], [3.264, -16.8755, 0.0292], [-1.605, -14.0492, -0.0091], [1.6138, -14.0699, -13.2491], [-2.4036, -12.6552, -2.2409], [-2.4319, -12.6454, -6.624], [-2.4254, -9.8469, -2.2133], [0.0068, -11.2538, -6.6281], [-1.6132, -11.2327, -8.8314], [-3.2327, -11.2396, -4.4218], [-0.683, -12.6956, -4.4498], [0.7948, -12.6394, -8.8363], [-4.0493, -9.8532, -8.8358], [-0.8073, -9.8768, -4.4227], [-2.4411, -12.6445, -11.0401], [-2.4345, -12.6468, -15.4639], [-2.437, -9.8371, -11.0425], [0.002, -11.2467, -15.4645], [-1.6136, -11.2278, -0.0061], [-3.2557, -11.2258, -13.2517], [-0.7975, -12.6471, -13.2559], [0.8104, -12.6534, -0.0027], [-4.0408, -9.8576, -0.0033], [-0.82, -9.8534, -13.2517], [-4.8615, -8.4438, -2.2136], [-4.8686, -8.4328, -6.625], [2.4463, -18.2898, -2.2053], [-2.4385, -7.0201, -6.6197], [-4.0523, -7.0043, -8.8285], [1.6227, -19.6635, -4.4294], [-3.2192, -8.4422, -4.4179], [-1.6446, -8.4273, -8.8327], [0.8186, -18.2921, -8.8389], [-3.2563, -5.6254, -4.4184], [-4.8715, -8.4312, -11.0404], [-4.8651, -8.4364, -15.4594], [2.4378, -18.2692, -11.034], [-2.4301, -7.0306, -15.4595], [-4.0426, -7.0195, 0.0067], [1.6163, -19.6614, -13.2481], [-3.2281, -8.4339, -13.2502], [-1.6389, -8.4357, -0.0023], [0.8355, -18.2895, -0.0014], [-3.2526, -5.6379, -13.2482], [2.4333, -12.7202, -2.3026], [2.3716, -12.7051, -6.5203], [2.44, -9.8622, -2.2133], [4.8453, -11.251, -6.62], [3.2416, -11.2501, -8.8031], [1.6372, -11.2433, -4.4171], [4.055, -12.6418, -4.4168], [5.6538, -12.6511, -8.8271], [0.8135, -9.8509, -8.8354], [4.0507, -9.8517, -4.4188], [2.4327, -12.649, -11.0301], [2.4352, -12.6476, -15.4655], [2.4343, -9.8457, -11.0385], [4.8632, -11.2481, -15.4616], [3.2451, -11.2495, -0.0253], [1.6141, -11.2323, -13.2518], [4.0734, -12.6518, -13.2493], [5.6685, -12.655, 0.0003], [0.8236, -9.8629, -0.006], [4.0442, -9.8585, -13.2484], [0.0056, -8.4401, -2.2155], [-0.0033, -8.4323, -6.6248], [0.0004, -5.6223, -2.2111], [2.4289, -7.0274, -6.6223], [0.8157, -7.0111, -8.8323], [-0.8254, -7.0088, -4.4158], [1.6488, -8.4434, -4.416], [3.2241, -8.4348, -8.8352], [-1.6276, -5.6298, -8.8199], [1.6053, -5.6333, -4.4189], [-0.0019, -8.4331, -11.0391], [0.0034, -8.4366, -15.4588], [-0.0058, -5.6214, -11.0379], [2.4364, -7.0327, -15.4628], [0.8267, -7.0141, -0.0056], [-0.8193, -7.0151, -13.2484], [1.64, -8.4373, -13.2483], [3.2262, -8.4518, -0.0064], [-1.6004, -5.6404, 0.0002], [1.6142, -5.6415, -13.2509], [-2.4267, -4.2139, -2.2223], [-2.4667, -4.1908, -6.5973], [4.8607, -14.0599, -2.2068], [-0.0108, -2.8111, -6.6221], [-1.6217, -2.7943, -8.8239], [3.9341, -15.3763, -4.3932], [-0.8131, -4.2025, -4.4188], [0.7844, -4.2143, -8.8312], [3.2368, -14.0624, -8.8175], [-0.8398, -1.4225, -4.4114], [-2.4423, -4.2178, -11.0246], [-2.4202, -4.2207, -15.4527], [4.8626, -14.0563, -11.0359], [0.0031, -2.8145, -15.4591], [-1.6158, -2.7969, -0.0047], [4.0526, -15.4468, -13.2423], [-0.7922, -4.2201, -13.2446], [0.7969, -4.2187, 0.0002], [3.2554, -14.0643, 0.0049], [-0.8239, -1.4225, -13.2498], [4.8687, -8.4412, -2.2106], [4.866, -8.4301, -6.6266], [-2.4349, -18.2809, -2.2108], [-0.0034, -19.6677, -6.6232], [-1.6156, -19.6593, -8.8355], [4.0482, -7.0068, -4.4234], [-0.7936, -21.0781, -4.4124], [0.7865, -21.0849, -8.8335], [3.2496, -5.6392, -8.833], [-0.8126, -18.2701, -4.418], [4.8668, -8.4364, -11.037], [4.8639, -8.4413, -15.457], [-2.4416, -18.2749, -11.0425], [0.0051, -19.6771, -15.4601], [-1.6186, -19.6861, 0.0148], [4.0469, -7.0159, -13.2509], [-0.7938, -21.0879, -13.2501], [0.8004, -21.085, -0.0066], [3.2567, -5.6462, 0.0034], [-0.8294, -18.2982, -13.2422], [2.4356, -4.2192, -2.2149], [2.4279, -4.2169, -6.6263], [-4.8569, -14.055, -2.2154], [-2.4307, -15.4585, -6.6285], [-4.0578, -15.4454, -8.8376], [1.6127, -2.7927, -4.4179], [-3.2254, -16.8507, -4.4379], [-1.651, -16.8619, -8.8396], [0.8142, -1.4218, -8.8316], [-3.2266, -14.0675, -4.4258], [2.4294, -4.2186, -11.0425], [2.4364, -4.2203, -15.4608], [-4.8746, -14.0553, -11.0446], [-2.4297, -15.4609, -15.4656], [-4.0387, -15.4511, -0.0101], [1.6125, -2.7954, -13.2532], [-3.2286, -16.8673, -13.2533], [-1.6435, -16.8742, 0.0079], [0.8265, -1.4226, -0.0031], [-3.2589, -14.0693, -13.2516], [0.0039, -0.0028, -2.2131], [-0.0082, 0.0003, -6.6198], [0.005, -22.4944, -2.2117], [-4.8668, -11.2448, -6.6251], [-6.4874, -11.2257, -8.8288], [6.4701, -11.2344, -4.4184], [-5.6589, -12.6511, -4.4195], [-4.083, -12.6454, -8.8341], [5.6785, -9.8606, -8.8247], [-5.6828, -9.8582, -4.4175], [-0.0053, 0.0013, -11.0397], [0.0015, -0.002, -15.4625], [-0.0046, -22.4894, -11.0402], [-4.8643, -11.2459, -15.4631], [-6.4783, -11.2349, -0.0033], [6.4805, -11.2289, -13.2537], [-5.6632, -12.6514, -13.2543], [-4.0642, -12.655, -0.0133], [5.6919, -9.8602, 0.0003], [-5.6931, -9.8557, -13.2522], [-0.0586, -14.0581, -6.7011], [2.4485, -15.5242, -2.1308], [-0.0042, -14.0609, -15.4634], [2.4291, -15.4639, -11.0402], [-2.4347, -9.8323, -6.6328], [0.0104, -11.2716, -2.2106], [-2.4298, -9.8397, -15.4568], [-0.0045, -11.2417, -11.0476], [2.4203, -18.2721, -6.6165], [-2.4392, -7.0301, -2.2052], [2.4329, -18.2709, -15.4606], [-2.4376, -7.0257, -11.0413], [2.4277, -9.8177, -6.6392], [4.8928, -11.2392, -2.1957], [2.4347, -9.8397, -15.4593], [4.865, -11.2446, -11.0388], [-0.0036, -5.6211, -6.6272], [2.4466, -7.0257, -2.2102], [0.0045, -5.6285, -15.454], [2.4319, -7.0288, -11.0434], [4.8517, -14.0575, -6.6181], [0.0084, -2.81, -2.2052], [4.8668, -14.0626, -15.4587], [-0.0043, -2.8116, -11.0423], [-2.4323, -18.2678, -6.6224], [0.0027, -19.6833, -2.2085], [-2.4268, -18.2747, -15.4632], [-0.0018, -19.6769, -11.0454], [-4.8715, -14.0618, -6.6256], [-2.4136, -15.4691, -2.2174], [-4.8588, -14.0613, -15.467], [-2.4381, -15.4648, -11.0481], [-0.0029, -22.4804, -6.618], [-4.8647, -11.2482, -2.2099], [0.002, -22.4833, -15.466], [-4.8746, -11.2422, -11.0461], [0.017, -16.8334, -2.206]]}}}, {"form": 2, "energy, eV": {"r²SCAN": 0.16, "PBEsol": 0.18, "RPBE": 0.16}, "in r²SCAN": {"parts": [{"part": "Al vacancy", "site's multiplicity and symmetry": "6, .2."}, {"part": "W on Al's site", "site's multiplicity and symmetry": "2, 3.2"}], "the parts' distances from each other, from an antisite's lattice site": [2.75], "its vibrations' entropy over form 1's, with thermal expansion, in k": -0.4, "its share of these defects at 300 °C": 0.02}}, {"form": 3, "energy, eV": {"r²SCAN": 0.18, "PBEsol": 0.16, "RPBE": 0.16}, "in r²SCAN": {"parts": [{"part": "Al vacancy", "site's multiplicity and symmetry": "6, .2."}, {"part": "W on Al's site", "site's multiplicity and symmetry": "2, 3.2"}], "the parts' distances from each other, from an antisite's lattice site": [4.83], "its vibrations' entropy over form 1's, with thermal expansion, in k": 0.2, "its share of these defects at 300 °C": 0.03}}, {"form": 4, "energy, eV": {"r²SCAN": 0.18, "PBEsol": 0.17, "RPBE": 0.17}, "in r²SCAN": {"parts": [{"part": "Al vacancy", "site's multiplicity and symmetry": "6, .2."}, {"part": "W on Al's site", "site's multiplicity and symmetry": "2, 3.2"}], "the parts' distances from each other, from an antisite's lattice site": [4.83]}}, {"form": 5, "energy, eV": {"r²SCAN": 0.5, "PBEsol": 0.52, "RPBE": 0.47}, "in r²SCAN": {"parts": [{"part": "Al vacancy", "site's multiplicity and symmetry": "6, .2."}, {"part": "W on Al's site", "site's multiplicity and symmetry": "6, .2."}], "the parts' distances from each other, from an antisite's lattice site": [2.79]}}, {"form": 6, "energy, eV": {"r²SCAN": 0.5, "PBEsol": 0.47, "RPBE": 0.43}, "in r²SCAN": {"parts": [{"part": "Al vacancy", "site's multiplicity and symmetry": "6, .2."}, {"part": "W on Al's site", "site's multiplicity and symmetry": "2, 3.2"}], "the parts' distances from each other, from an antisite's lattice site": [2.74]}}, {"form": 7, "energy, eV": {"r²SCAN": 0.76, "PBEsol": 0.76, "RPBE": 0.7}, "in r²SCAN": {"parts": [{"part": "Al vacancy", "site's multiplicity and symmetry": "6, .2."}, {"part": "W on Al's site", "site's multiplicity and symmetry": "6, .2."}], "the parts' distances from each other, from an antisite's lattice site": [2.79]}}, {"form": 8, "energy, eV": {"r²SCAN": 0.76, "PBEsol": 0.76, "RPBE": 0.67}, "in r²SCAN": {"parts": [{"part": "Al vacancy", "site's multiplicity and symmetry": "2, 3.2"}, {"part": "W on Al's site", "site's multiplicity and symmetry": "6, .2."}], "the parts' distances from each other, from an antisite's lattice site": [3.91]}}, {"form": 9, "energy, eV": {"r²SCAN": 0.77, "PBEsol": 0.75, "RPBE": 0.66}, "in r²SCAN": {"parts": [{"part": "Al vacancy", "site's multiplicity and symmetry": "2, 3.2"}, {"part": "W on Al's site", "site's multiplicity and symmetry": "2, 3.2"}], "the parts' distances from each other, from an antisite's lattice site": [2.81]}}, {"form": 10, "energy, eV": {"r²SCAN": 1.19, "PBEsol": 1.17, "RPBE": 1.09}, "in r²SCAN": {"parts": [{"part": "Al vacancy", "site's multiplicity and symmetry": "2, 3.2"}, {"part": "W on Al's site", "site's multiplicity and symmetry": "6, .2."}], "the parts' distances from each other, from an antisite's lattice site": [2.74]}}], "hops, with energies likewise": [{"hop": 1, "from form": 6, "to form": 6, "moves": ["Al goes 2.43 Å along about ⟨210⟩, from Al's site to Al's site"], "saddle, eV": {"r²SCAN": 0.89, "PBEsol": 0.81, "RPBE": 0.75}}, {"hop": 2, "from form": 7, "to form": 5, "moves": ["Al goes 2.5 Å along about ⟨210⟩, from Al's site to Al's site"], "saddle, eV": {"r²SCAN": 1.18, "PBEsol": 1.16, "RPBE": 1.08}}, {"hop": 3, "from form": 6, "to form": 9, "moves": ["Al goes 2.53 Å, from Al's site to Al's site"], "saddle, eV": {"r²SCAN": 1.41, "PBEsol": 1.23, "RPBE": 1.14}}, {"hop": 4, "from form": 7, "to form": 7, "moves": ["Al goes 2.5 Å along about ⟨1-10⟩, from Al's site to Al's site"], "saddle, eV": {"r²SCAN": 1.53, "PBEsol": 1.44, "RPBE": 1.36}}, {"hop": 5, "from form": 7, "to form": 10, "moves": ["Al goes 2.28 Å along about ⟨111⟩, from Al's site to Al's site"], "saddle, eV": {"r²SCAN": 1.56, "PBEsol": 1.45, "RPBE": 1.36}}, {"hop": 6, "from form": 10, "to form": 8, "moves": ["Al goes 2.66 Å along about ⟨120⟩, from Al's site to Al's site"], "saddle, eV": {"r²SCAN": 1.65, "PBEsol": 1.54, "RPBE": 1.42}}, {"hop": 7, "from form": 8, "to form": 7, "moves": ["Al goes 2.6 Å, from Al's site to Al's site"], "saddle, eV": {"r²SCAN": 1.68, "PBEsol": 1.54, "RPBE": 1.44}}, {"hop": 8, "from form": 5, "to form": 7, "moves": ["W goes 2.68 Å along about ⟨2-10⟩, from Al's site to Al's site"], "saddle, eV": {"r²SCAN": 1.98, "PBEsol": 1.88, "RPBE": 1.78}, "r²SCAN Vineyard prefactor from form 1, THz": 5.0}, {"hop": 9, "from form": 6, "to form": 10, "moves": ["W goes 2.77 Å, from Al's site to Al's site"], "saddle, eV": {"r²SCAN": 2.33, "PBEsol": 2.22, "RPBE": 2.12}, "r²SCAN Vineyard prefactor from form 1, THz": 6.0}], "directions": {"in the basal plane": {"the hops in one period of r²SCAN's route, each in some orientation and sense": [8, 4, 2, 8, 4, 2], "limiting hop": {"r²SCAN": 8, "PBEsol": 8, "RPBE": 8}, "migration barrier, eV": {"r²SCAN": 1.98, "PBEsol": 1.88, "RPBE": 1.78, "spread": "0.20 eV, or 11% of their mean size"}, "form 1 isn't on this route, whose barrier from its own lowest form is, in eV": {"r²SCAN": 1.48, "PBEsol": 1.36, "RPBE": 1.31}, "activation energy, with its formation, eV": {"r²SCAN": 4.99, "PBEsol": 4.61, "RPBE": 4.48, "spread": "0.51 eV, or 11% of their mean size"}, "r²SCAN migration volume": 2.5, "rates": {"r²SCAN unstable mode, i THz": 1.5, "r²SCAN Vineyard prefactor from form 1, in the fixed cell, THz": 5.0, "prefactor with thermal expansion, as used, THz": 11.0, "log10 of the passages over one such saddle each way, per second, over the number of defects in the lowest form": {"100 °C": {"r²SCAN": -13.7, "PBEsol": -12.3, "RPBE": -10.9, "spread": 2.8}, "300 °C": {"r²SCAN": -4.4, "PBEsol": -3.5, "RPBE": -2.6, "spread": 1.8}, "400 °C": {"r²SCAN": -1.8, "PBEsol": -1.0, "RPBE": -0.2, "spread": 1.6}}}, "log10 of the defect's own diffusion coefficient at 300 °C, in cm²/s": {"r²SCAN": -19.9, "PBEsol": -19.0, "RPBE": -18.1}, "limiting saddle, in r²SCAN": {"moving atoms": [{"element": "W", "off the straight line": 0.41, "neighbours": {"Al": "1 at 2.45, 1 at 2.56, 1 at 2.67, 1 at 2.81, 1 at 2.85, 1 at 2.89", "W": "1 at 2.62, 1 at 2.80"}}], "structure": {"elements, in order": "Al178W37", "positions": [[0.0004, -16.8648, -2.2201], [0.0362, -16.8061, -6.7302], [-0.0015, -14.0572, -2.206], [2.4761, -15.36, -6.5598], [-0.8101, -15.451, -4.4335], [1.64, -16.849, -4.4073], [-1.5365, -14.107, -8.8384], [1.6142, -14.0506, -4.3892], [0.0542, -16.8338, -10.9109], [-0.0004, -16.8672, -15.4521], [0.0393, -14.0977, -11.0092], [2.4387, -15.4629, -15.4632], [0.822, -15.4472, -0.0002], [-0.7974, -15.4589, -13.2321], [1.6327, -16.8726, -13.2615], [3.2344, -16.8674, -0.0004], [-1.6151, -14.0684, 0.0004], [1.611, -14.057, -13.2766], [-2.4316, -12.6465, -2.2117], [-2.4165, -12.6535, -6.6303], [-2.4329, -9.831, -2.2127], [0.0078, -11.2517, -6.6301], [-1.6065, -11.2336, -8.8351], [-3.2478, -11.225, -4.4214], [-0.7878, -12.6534, -4.42], [0.8144, -12.7283, -8.8312], [-4.0374, -9.8412, -8.8353], [-0.8181, -9.8509, -4.4233], [-2.417, -12.6632, -11.0277], [-2.4316, -12.6475, -15.4515], [-2.4349, -9.8357, -11.0399], [-0.005, -11.2447, -15.4581], [-1.6151, -11.2257, -0.0019], [-3.2491, -11.2264, -13.2426], [-0.7901, -12.6665, -13.2359], [0.7933, -12.6485, -0.0014], [-4.047, -9.8488, -0.0001], [-0.8224, -9.8571, -13.2494], [-4.8664, -8.4274, -2.2135], [-4.8685, -8.4159, -6.6656], [2.4418, -18.2685, -2.2102], [-2.4533, -6.9981, -6.6368], [-4.054, -6.8061, -8.8343], [1.6201, -19.6612, -4.4204], [-3.2326, -8.4183, -4.4296], [-1.6689, -8.4123, -8.8311], [0.6193, -18.5484, -8.8443], [-3.2479, -5.6158, -4.4324], [-4.8626, -8.3987, -11.0207], [-4.8706, -8.4309, -15.4505], [2.4032, -18.216, -10.9807], [-2.4365, -7.0216, -15.4539], [-4.0473, -7.0118, 0.0011], [1.6188, -19.6536, -13.2379], [-3.2333, -8.4296, -13.245], [-1.64, -8.4274, 0.0004], [0.8222, -18.2811, -0.004], [-3.2706, -5.6127, -13.2231], [2.4412, -12.6434, -2.1981], [2.4466, -12.6258, -6.6252], [2.4342, -9.8316, -2.2076], [4.8735, -11.2474, -6.6243], [3.2485, -11.2555, -8.8384], [1.6154, -11.2231, -4.414], [4.0832, -12.6464, -4.4039], [5.6473, -12.6639, -8.8342], [0.8115, -9.8808, -8.8288], [4.0496, -9.8517, -4.4126], [2.4462, -12.65, -11.0445], [2.4381, -12.6454, -15.4666], [2.4267, -9.8498, -11.0441], [4.8723, -11.2446, -15.464], [3.2595, -11.2224, -0.0011], [1.6101, -11.2273, -13.2533], [4.0724, -12.6684, -13.2479], [5.6681, -12.648, -0.0009], [0.8183, -9.8517, -0.0015], [4.0413, -9.8653, -13.2622], [-0.0005, -8.4273, -2.2146], [-0.0084, -8.429, -6.6321], [-0.0032, -5.6129, -2.2177], [2.4301, -7.0239, -6.6316], [0.8084, -7.0079, -8.8371], [-0.8309, -7.004, -4.4263], [1.6404, -8.4245, -4.4207], [3.198, -8.4567, -8.8385], [-1.5881, -5.6099, -8.8487], [1.6066, -5.6325, -4.4216], [-0.0038, -8.434, -11.0356], [-0.002, -8.4309, -15.4584], [-0.002, -5.6155, -11.0438], [2.4354, -7.0253, -15.4603], [0.8208, -7.0088, -0.0039], [-0.8264, -7.0089, -13.2487], [1.6398, -8.4299, -13.2515], [3.2277, -8.4286, -0.0019], [-1.6125, -5.6341, 0.0006], [1.6117, -5.6369, -13.25], [-2.4292, -4.2153, -2.2187], [-2.5509, -4.1852, -6.7605], [4.8762, -14.0556, -2.2017], [-0.0037, -2.8158, -6.6288], [-1.6194, -2.7925, -8.83], [4.0648, -15.4487, -4.4104], [-0.8226, -4.2004, -4.4534], [0.8, -4.2102, -8.8344], [3.221, -14.1471, -8.8147], [-0.8077, -1.421, -4.4094], [-2.5037, -4.2105, -10.9481], [-2.4297, -4.2225, -15.4482], [4.8719, -14.0534, -11.0452], [0.0005, -2.8171, -15.4562], [-1.6118, -2.7984, 0.0005], [4.0742, -15.4516, -13.2636], [-0.812, -4.2248, -13.2255], [0.7987, -4.2173, -0.0029], [3.2585, -14.0722, 0.0017], [-0.811, -1.4213, -13.2532], [4.8711, -8.4276, -2.2071], [4.8541, -8.4493, -6.6226], [-2.4244, -18.2686, -2.2198], [-0.0241, -19.7381, -6.605], [-1.7042, -19.7254, -8.8593], [4.0561, -7.0043, -4.4234], [-0.7958, -21.0945, -4.4076], [0.7866, -21.1567, -8.8462], [3.2392, -5.6375, -8.8357], [-0.7901, -18.2752, -4.4539], [4.8536, -8.4614, -11.0652], [4.8675, -8.4303, -15.4621], [-2.4195, -18.2709, -11.0467], [-0.0003, -19.6714, -15.4606], [-1.6097, -19.6583, -0.004], [4.0558, -7.0087, -13.2497], [-0.8021, -21.095, -13.268], [0.7963, -21.0771, -0.0014], [3.2611, -5.6354, -0.0068], [-0.8162, -18.2705, -13.231], [2.4397, -4.216, -2.2146], [2.4452, -4.2135, -6.6267], [-4.8638, -14.0554, -2.2099], [-2.4081, -15.4587, -6.6323], [-4.0495, -15.4369, -8.8414], [1.6172, -2.7974, -4.4223], [-3.215, -16.8681, -4.4271], [-1.6629, -16.854, -8.834], [0.8232, -1.4259, -8.8317], [-3.2465, -14.074, -4.4184], [2.4417, -4.2179, -11.0492], [2.4385, -4.2166, -15.4606], [-4.8648, -14.0513, -11.0425], [-2.4287, -15.4599, -15.457], [-4.0446, -15.4452, -0.0005], [1.6144, -2.7956, -13.2521], [-3.2208, -16.8662, -13.253], [-1.6352, -16.8645, -0.0025], [0.8237, -1.4228, 0.0008], [-3.2471, -14.0733, -13.2479], [0.0087, 0.0018, -2.2081], [0.0081, -0.0045, -6.6257], [0.0072, -22.4874, -2.2089], [-4.8568, -11.2438, -6.6308], [-6.4737, -11.2557, -8.8323], [6.4875, -11.2353, -4.4155], [-5.6542, -12.6475, -4.42], [-4.0504, -12.6541, -8.8366], [5.6828, -9.8735, -8.8402], [-5.6813, -9.8511, -4.4274], [0.0019, -0.0044, -11.0413], [0.0073, -0.0003, -15.46], [-0.0047, -22.5093, -11.0508], [-4.8647, -11.2398, -15.4548], [-6.478, -11.2264, 0.0003], [6.4852, -11.237, -13.2586], [-5.655, -12.6471, -13.2498], [-4.0718, -12.6465, 0.0013], [5.6942, -9.851, -0.0017], [-5.6896, -9.8422, -13.2388], [0.0248, -14.041, -6.6168], [2.4406, -15.4553, -2.1982], [-0.0032, -14.0532, -15.4644], [2.4592, -15.4276, -11.1219], [-2.4347, -9.8316, -6.6264], [0.0022, -11.2413, -2.211], [-2.4336, -9.8362, -15.4606], [0.0006, -11.2524, -11.0408], [2.3751, -18.2352, -6.6138], [-2.431, -7.0245, -2.2065], [2.4351, -18.2762, -15.4594], [-2.4424, -7.0117, -11.0418], [2.4344, -9.8363, -6.6217], [4.874, -11.2386, -2.207], [2.4328, -9.8382, -15.4641], [4.8742, -11.2457, -11.0504], [0.0006, -5.6185, -6.6231], [2.4358, -7.024, -2.2136], [0.0043, -5.6219, -15.4599], [2.4325, -7.0287, -11.0418], [4.9037, -14.0319, -6.6019], [0.0085, -2.8102, -2.2081], [4.8764, -14.0497, -15.4652], [0.0121, -2.804, -11.0476], [-2.4202, -18.274, -6.6474], [0.0004, -19.6732, -2.2139], [-2.4332, -18.2726, -15.4626], [-0.0409, -19.7408, -11.0839], [-4.8502, -14.0584, -6.6279], [-2.4322, -15.4592, -2.2104], [-4.8654, -14.0548, -15.4602], [-2.4155, -15.4695, -11.0368], [-0.0035, -22.5081, -6.6238], [-4.8638, -11.2409, -2.2101], [0.0031, -22.4873, -15.4624], [-4.8646, -11.2406, -11.0397], [1.9864, -16.5138, -8.7904]]}}}, "along c": {"the hops in one period of r²SCAN's route, each in some orientation and sense": [9, 6, 7, 5, 9, 1, 3, 3, 9, 6, 7, 5, 9, 3, 3], "limiting hop": {"r²SCAN": 9, "PBEsol": 9, "RPBE": 9}, "migration barrier, eV": {"r²SCAN": 2.33, "PBEsol": 2.22, "RPBE": 2.12, "spread": "0.20 eV, or 9% of their mean size"}, "form 1 isn't on this route, whose barrier from its own lowest form is, in eV": {"r²SCAN": 1.83, "PBEsol": 1.75, "RPBE": 1.69}, "activation energy, with its formation, eV": {"r²SCAN": 5.34, "PBEsol": 4.95, "RPBE": 4.83, "spread": "0.51 eV, or 10% of their mean size"}, "r²SCAN migration volume": 0.7, "rates": {"r²SCAN unstable mode, i THz": 1.7, "r²SCAN Vineyard prefactor from form 1, in the fixed cell, THz": 6.0, "prefactor with thermal expansion, as used, THz": 7.4, "log10 of the passages over one such saddle each way, per second, over the number of defects in the lowest form": {"100 °C": {"r²SCAN": -18.6, "PBEsol": -17.2, "RPBE": -15.8, "spread": 2.8}, "300 °C": {"r²SCAN": -7.6, "PBEsol": -6.7, "RPBE": -5.8, "spread": 1.8}, "400 °C": {"r²SCAN": -4.6, "PBEsol": -3.8, "RPBE": -3.0, "spread": 1.6}}}, "log10 of the defect's own diffusion coefficient at 300 °C, in cm²/s": {"r²SCAN": -23.0, "PBEsol": -22.0, "RPBE": -21.2}, "limiting saddle, in r²SCAN": {"moving atoms": [{"element": "W", "off the straight line": 0.1, "neighbours": {"W": "1 at 2.50", "Al": "2 at 2.55, 1 at 2.58, 1 at 2.91, 1 at 2.96, 1 at 3.05"}}], "structure": {"elements, in order": "Al178W37", "positions": [[0.0066, -17.0124, -2.1219], [-0.025, -16.7851, -6.5408], [2.4465, -15.4411, -6.6323], [0.8298, -15.4362, -8.8224], [1.5576, -16.7587, -4.4004], [3.2273, -16.8569, -8.8303], [-1.5969, -14.064, -8.8225], [1.6822, -13.9917, -4.4569], [0.0016, -16.8617, -11.0301], [0.0037, -16.8656, -15.4638], [0.0051, -14.0532, -11.0484], [2.4124, -15.4711, -15.4807], [0.7622, -15.4293, -0.1008], [-0.8226, -15.4459, -13.2532], [1.6403, -16.8711, -13.2493], [3.2091, -16.8688, -0.0065], [-1.6168, -14.099, -0.0324], [1.6101, -14.0746, -13.2695], [-2.3158, -12.7208, -2.2308], [-2.4176, -12.6309, -6.6377], [-2.4324, -9.8589, -2.2165], [0.0189, -11.2156, -6.6483], [-1.6053, -11.2155, -8.8379], [-3.2374, -11.2405, -4.4182], [-0.7762, -12.5727, -4.4839], [0.8049, -12.6381, -8.8402], [-4.0484, -9.8448, -8.8318], [-0.8251, -9.8335, -4.4297], [-2.4266, -12.6485, -11.0411], [-2.4405, -12.6658, -15.4779], [-2.434, -9.837, -11.0473], [-0.0016, -11.2601, -15.4808], [-1.6119, -11.2499, -0.0262], [-3.2544, -11.2352, -13.2556], [-0.7951, -12.6552, -13.2655], [0.7686, -12.6906, -0.0821], [-4.0411, -9.8737, -0.0057], [-0.8198, -9.8637, -13.2603], [-4.8678, -8.44, -2.2114], [-4.8743, -8.4187, -6.6139], [2.4393, -18.2718, -2.212], [-2.4409, -7.0134, -6.6237], [-4.0555, -6.9983, -8.8261], [1.5957, -19.6331, -4.4085], [-3.2293, -8.4334, -4.4173], [-1.6419, -8.4164, -8.8361], [0.8075, -18.2643, -8.8028], [-3.2786, -5.6189, -4.4192], [-4.869, -8.4298, -11.0362], [-4.8697, -8.4453, -15.4613], [2.4297, -18.2667, -11.0337], [-2.4379, -7.0377, -15.4599], [-4.0516, -7.0205, -0.0013], [1.6149, -19.6669, -13.2446], [-3.2292, -8.4386, -13.2519], [-1.6484, -8.4431, -0.0067], [0.8297, -18.3248, 0.0281], [-3.2566, -5.641, -13.2489], [2.3693, -12.6826, -2.2319], [2.4567, -12.6246, -6.6408], [2.4327, -9.8504, -2.2186], [4.883, -11.2378, -6.6274], [3.2679, -11.2182, -8.8441], [1.632, -11.2038, -4.4368], [4.0892, -12.6448, -4.4152], [5.6741, -12.6457, -8.8345], [0.8294, -9.8365, -8.8473], [4.0553, -9.8547, -4.4223], [2.4371, -12.6485, -11.0484], [2.4167, -12.656, -15.4973], [2.4376, -9.8373, -11.0493], [4.8584, -11.2546, -15.4649], [3.2437, -11.2429, -0.0167], [1.6099, -11.2342, -13.2622], [4.0671, -12.6536, -13.2618], [5.6501, -12.6615, -0.0072], [0.8123, -9.862, -0.0145], [4.0458, -9.8605, -13.2522], [-0.0064, -8.4455, -2.2169], [0.0029, -8.4176, -6.6328], [-0.021, -5.6341, -2.2084], [2.4386, -7.0173, -6.6247], [0.8262, -7.0036, -8.8346], [-0.8282, -7.0044, -4.4238], [1.6406, -8.4311, -4.4232], [3.2344, -8.4209, -8.8367], [-1.6115, -5.628, -8.8346], [1.6175, -5.6388, -4.4184], [-0.0027, -8.429, -11.046], [-0.0074, -8.4454, -15.4654], [0.0003, -5.6163, -11.0397], [2.4264, -7.0398, -15.4561], [0.8089, -7.0202, 0.0016], [-0.8259, -7.0156, -13.251], [1.6359, -8.4367, -13.2527], [3.2158, -8.448, -0.0001], [-1.6302, -5.644, -0.0006], [1.6097, -5.6418, -13.2429], [-2.4491, -4.2102, -2.2144], [-2.4304, -4.2068, -6.6233], [4.8547, -14.0558, -2.2154], [0.0198, -2.8103, -6.6147], [-1.6003, -2.7899, -8.8295], [4.0492, -15.4476, -4.4221], [-0.7881, -4.2124, -4.4171], [0.8059, -4.2101, -8.8224], [3.2637, -14.0618, -8.838], [-0.8141, -1.4243, -4.4128], [-2.4386, -4.2101, -11.041], [-2.4451, -4.2228, -15.4626], [4.8709, -14.0537, -11.0462], [-0.0133, -2.8168, -15.4543], [-1.6339, -2.7969, -0.0042], [4.0375, -15.4466, -13.2598], [-0.7994, -4.2191, -13.2481], [0.7606, -4.2288, 0.0123], [3.2279, -14.079, -0.0299], [-0.8264, -1.4229, -13.2512], [4.8635, -8.4563, -2.2082], [4.8772, -8.423, -6.6219], [-2.4755, -18.3285, -2.1868], [-0.0071, -19.6446, -6.6062], [-1.6082, -19.6542, -8.8264], [4.0459, -7.0082, -4.4145], [-0.7888, -21.0727, -4.4139], [0.7921, -21.0676, -8.8219], [3.2587, -5.6285, -8.8243], [-0.8405, -18.2275, -4.378], [4.873, -8.4305, -11.0397], [4.859, -8.4455, -15.4548], [-2.4308, -18.2677, -11.034], [-0.005, -19.6918, -15.4445], [-1.6231, -19.696, 0.0182], [4.0454, -7.0149, -13.2444], [-0.7946, -21.0887, -13.2448], [0.7941, -21.1074, 0.0025], [3.2367, -5.6387, 0.0074], [-0.8196, -18.2887, -13.2452], [2.3814, -4.2573, -2.2042], [2.4657, -4.2054, -6.5988], [-4.865, -14.0651, -2.1989], [-2.3439, -15.4455, -6.5454], [-4.0148, -15.4472, -8.7975], [1.6509, -2.7967, -4.3969], [-3.1566, -16.8401, -4.3916], [-1.6317, -16.8599, -8.8148], [0.8368, -1.4217, -8.8227], [-3.131, -14.0941, -4.3961], [2.4383, -4.21, -11.0271], [2.4182, -4.2322, -15.4418], [-4.8624, -14.0613, -11.0297], [-2.4497, -15.4662, -15.4439], [-4.1108, -15.4636, 0.0412], [1.607, -2.7977, -13.2432], [-3.2298, -16.8689, -13.2379], [-1.677, -16.9098, 0.0509], [0.8034, -1.4246, 0.0054], [-3.2587, -14.0749, -13.2429], [0.004, -0.0111, -2.2141], [0.0198, 0.0007, -6.6171], [0.0013, -22.5081, -2.2084], [-4.8551, -11.236, -6.6223], [-6.4744, -11.2218, -8.831], [6.494, -11.2307, -4.4164], [-5.6275, -12.6638, -4.4104], [-4.0674, -12.6503, -8.828], [5.6971, -9.8485, -8.8311], [-5.6841, -9.8573, -4.4108], [0.0064, -0.0011, -11.0388], [-0.0092, -0.0029, -15.4587], [0.006, -22.4874, -11.0383], [-4.8714, -11.2568, -15.4622], [-6.4801, -11.2438, -0.0005], [6.4805, -11.2307, -13.2493], [-5.6654, -12.6539, -13.2458], [-4.0631, -12.6765, -0.018], [5.6871, -9.8701, -0.0001], [-5.6891, -9.8603, -13.2506], [0.0416, -14.0143, -6.6316], [2.4228, -15.461, -2.2366], [-0.0118, -14.0717, -15.505], [2.436, -15.4561, -11.0457], [-2.4312, -9.811, -6.641], [0.0064, -11.2304, -2.2349], [-2.4376, -9.8525, -15.4651], [0.0003, -11.2401, -11.0472], [2.4211, -18.2476, -6.6077], [-2.4455, -7.0266, -2.2148], [2.4307, -18.2815, -15.4551], [-2.4371, -7.0236, -11.0416], [2.4473, -9.8184, -6.6414], [4.8693, -11.2511, -2.2095], [2.4277, -9.8464, -15.4625], [4.8754, -11.2429, -11.0456], [-0.0006, -5.616, -6.6294], [2.4187, -7.0489, -2.2044], [-0.0112, -5.6325, -15.4518], [2.4369, -7.0243, -11.0422], [4.8911, -14.0463, -6.6332], [-0.0102, -2.8174, -2.2022], [4.8556, -14.063, -15.4667], [0.0011, -2.809, -11.0386], [-2.4293, -18.2584, -6.6141], [-0.0074, -19.7073, -2.1942], [-2.4406, -18.2858, -15.4446], [0.0022, -19.6721, -11.0352], [-4.8341, -14.0607, -6.6032], [-2.5294, -15.5643, -2.111], [-4.8799, -14.0591, -15.4487], [-2.4289, -15.4593, -11.0296], [0.0086, -22.4848, -6.6212], [-4.8548, -11.2634, -2.2041], [-0.0042, -22.4981, -15.4569], [-4.8626, -11.2457, -11.0404], [-0.5065, -14.8788, -3.4131]]}}}}, "for reference, copper's vacancy, calculated alike": {"migration barrier, eV": {"r²SCAN": 0.81, "PBEsol": 0.82, "RPBE": 0.69}, "activation energy, with its formation, eV": {"r²SCAN": 1.96, "PBEsol": 2.07, "RPBE": 1.68}}, "doubts": ["Some of these results are doubtful; see the notes after them."], "notes_on_the_results": {"doubts": ["The potential's search left paths untried or unsettled that might be lower."]}, "run_times": ["r²SCAN relaxation of the crystal, and its stresses in each functional, in our DFT code (12 atoms): 57 s on 16 vCPUs (AMD EPYC).", "r²SCAN relaxation in our DFT code (216 atoms): 7 s on one H200.", "r²SCAN single point, with a search for lower electronic states, in our DFT code (216 atoms): 23 s on one H200.", "PBEsol single point, with a search for lower electronic states, in our DFT code (216 atoms): 15 s on one H200.", "RPBE single point, with a search for lower electronic states, in our DFT code (216 atoms): 14 s on one H200.", "r²SCAN vibrations in our DFT code, 2 runs (216 atoms): 16 s each on one H200.", "search for forms and paths on a learned potential (215 atoms): 10,110 s on 16 vCPUs (AMD EPYC).", "r²SCAN single points on proposed structures in our DFT code, 9 runs (215 atoms): 200 to 569 s each on 16 vCPUs (AMD EPYC, AMD EPYC 9755, Intel Xeon, Intel Xeon 6975P-C).", "r²SCAN relaxation in our DFT code, 10 runs (215 atoms): 97 to 218 s each on 16 vCPUs (AMD EPYC 9755, Intel Xeon, Intel Xeon 6975P-C, Intel Xeon Platinum 8488C).", "r²SCAN climbing-image elastic band in our DFT code, 9 runs (215 atoms): 22 to 30 s each on one H100.", "r²SCAN single point, with a search for lower electronic states, in our DFT code, 19 runs (215 atoms): 362 to 1,228 s each on 16 vCPUs (AMD EPYC, Intel Xeon, Intel Xeon 6975P-C).", "PBEsol single point, with a search for lower electronic states, in our DFT code, 19 runs (215 atoms): 161 to 462 s each on 16 vCPUs (AMD EPYC, Intel Xeon, Intel Xeon 6975P-C, Intel Xeon Platinum 8488C).", "RPBE single point, with a search for lower electronic states, in our DFT code, 19 runs (215 atoms): 183 to 798 s each on 16 vCPUs (AMD EPYC, AMD EPYC 9755, Intel Xeon, Intel Xeon 6975P-C).", "r²SCAN vibrations, for some of the atoms, in our DFT code, 42 runs (215 atoms): 130 to 166 s each on one H100."]}